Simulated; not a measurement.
{"property": "how strain changes a point defect's energies", "host": "wurtzite BeO", "formula": "BeO", "defect": "an interstitial H", "symbol": "H_i", "method": "Plane-wave PAW DFT, in a supercell of 224 sites with one k-point away from Γ, Gaussian smearing of 0.01 eV and no symmetry, at 0 K and without vibrations, dispersion or spin–orbit coupling. Each charge starts from its own lowest site, structure and spin, which a search of many sites, rebonded shapes and random moves had found in r²SCAN and HSE06, without strain and with an older build. HSE06 relaxed the atoms to 0.005 eV/Å without strain, and to 0.01 at each strain of the series. DD-r²SCAN and r²SCAN each moved the atoms again, without strain. Each method has its own lattice and elastic constants, and its cutoff's middle is 510 eV in HSE06, 570 eV in DD-r²SCAN and 570 eV in r²SCAN. DD-r²SCAN is a dielectric-dependent global hybrid on r²SCAN, whose 33.8% of exact exchange is the inverse of r²SCAN's optical permittivity. G₀W₀ gives only the slope of the host's gap, on r²SCAN's orbitals and lattice and among 6×6×4 k-points. Each relaxed cell was searched for lower electronic states. A strained one starts from the unstrained structure and magnetic order, so another form may come lower under strain. Dipoles come from the stress less the perfect supercell's, averaged over the defect's own symmetry. Charged formation energies have Kumagai and Oba's correction, with r²SCAN's static permittivity and its slope in the strain. Their dipoles take the band edge's own slope, in place of the program's estimated offset.", "known_error": "Against measurements, and as a share of their mean size, HSE06 missed the volumes of 12 dopants in Si, Ge, GaAs and diamond by 20% on average, the pressure shifts of 16 levels in Si, Ge, GaAs and InP by 19%, and the traceless dipoles of 6 defects in Si and diamond by 26%, with every clear sign right. Most of those levels' shifts are largely the band's own. No other host was checked, and so no oxide or nitride.", "definitions": "Strain and stress are positive in tension. The conventional cell's a lies along x and its b in the plane of x and y, and tensors are listed as xx, yy, zz, yz, xz and xy. The elastic dipole is minus the formation energy's slope in the strain, with the atoms' chemical potentials fixed. The relaxation volume is that energy's slope in the pressure, where 1 Å³ is 6.24 meV/GPa. It's the crystal's change of volume at a fixed number of sites. An atom's listed neighbours are only its nearest, and may leave out bonds that are over about a tenth longer. A charged defect's values depend on where its electrons go, and have the Fermi level tied to the valence band's top unless they name the conduction band. Where a strain splits either edge, dipoles and slopes take its mean, while the series takes the highest valence state and the lowest conduction one. Under biaxial strain the crystal is a film on the named plane with a free face, and under uniaxial stress a bar along the named direction with free sides, both by linear elasticity. The values hold only for the printed form and its copies under the host's symmetry. Any form on an unlike site or along an unlike bond (basal instead of along c, or the reverse) wasn't strained, though it can lie close in energy and have slopes of the other sign.", "notes": [], "host_crystal": {"space_group": "P6_3mc", "a_b_c_Å": {"HSE06": [2.684, 2.684, 4.357], "DD-r²SCAN": [2.669, 2.669, 4.333], "r²SCAN": [2.691, 2.691, 4.371]}, "volume_per_atom_Å3": {"HSE06": 6.8, "DD-r²SCAN": 6.68, "r²SCAN": 6.85}, "bulk_modulus_GPa": {"HSE06": 228, "DD-r²SCAN": 240, "r²SCAN": 225}, "elastic_constants_in_HSE06_GPa": {"C11": 464, "C12": 128, "C13": 91, "C33": 503, "C44": 150, "C66": 168}, "band_gap_eV": {"HSE06": 9.65, "DD-r²SCAN": 12.01, "r²SCAN": 8.56}, "gap_under_pressure_meV_per_GPa": {"HSE06": 50.0, "DD-r²SCAN": 50.8, "r²SCAN": 49.3, "G₀W₀": 54.0}, "dipole_to_add_per_unit_charge_for_the_conduction_band_in_HSE06_eV": [12.8, 12.8, 8.6, 0.0, 0.0, 0.0]}, "states": [{"charge": 1, "net_spin_μB": 0, "structure_in_HSE06": {"point_group_within_0.1_Å": "3m", "in_words": "One H lies between the sites, with 1 O at 0.95 Å. One Be lies between the sites, with 4 O at 1.59 to 1.71 Å and 1 H at 1.78 Å. A site of Be, which in the perfect crystal has 4 neighbours at a mean 1.64 Å, is empty, with 3 O at 1.66 to 1.67 Å and 1 O at 1.84 Å from its middle.", "nearest_atoms_Å": ["Be 0.00 0.00 -0.89", "H 0.00 0.00 0.89", "O 0.00 0.00 1.84", "O 1.35 0.78 -0.58", "O -1.35 0.78 -0.58", "O 0.00 -1.56 -0.58", "O 0.00 0.00 -2.60"]}, "Bader_charges_and_volumes_in_HSE06": "H +0.58 e and 1.4 Å³; Be +1.74 e and 1.3 Å³; the perfect host's Be +1.75 e and 1.4 Å³; the perfect host's O -1.75 e and 12.2 Å³", "elastic_dipole_eV": {"HSE06": [3.3, 3.3, 12.9, 0.0, 0.0, 0.0], "DD-r²SCAN": [3.4, 3.4, 13.1, 0.0, 0.0, 0.0], "r²SCAN": [3.3, 3.3, 13.0, 0.0, 0.0, 0.0]}, "relaxation_volume_Å3": {"HSE06": 4.6, "DD-r²SCAN": 4.4, "r²SCAN": 4.6}, "relaxation_volume_with_the_Fermi_level_at_the_conduction_band_Å3": {"HSE06": 12.6, "DD-r²SCAN": 12.6, "r²SCAN": 12.5}, "slopes_of_the_formation_energy": {"meV_per_%_of_biaxial_strain": {"(0 0 1)": {"HSE06": -20, "DD-r²SCAN": -22, "r²SCAN": -20}}, "meV_per_%_of_strain_under_uniaxial_stress": {"[1 0 0]": {"HSE06": -8, "DD-r²SCAN": -8, "r²SCAN": -8}}}}, {"charge": -1, "net_spin_μB": 0, "structure_in_HSE06": {"point_group_within_0.1_Å": "3m", "in_words": "One H lies between the sites, with 3 Be at 1.43 Å.", "nearest_atoms_Å": ["H 0.00 0.00 0.00", "Be -1.16 0.67 -0.48", "Be 1.16 0.67 -0.48", "Be 0.00 -1.34 -0.48"]}, "Bader_charges_and_volumes_in_HSE06": "H -0.82 e and 4.4 Å³", "elastic_dipole_eV": {"HSE06": [10.0, 10.0, 8.4, 0.0, 0.0, 0.0], "DD-r²SCAN": [10.3, 10.3, 8.9, 0.0, 0.0, 0.0], "r²SCAN": [9.9, 9.9, 8.2, 0.0, 0.0, 0.0]}, "relaxation_volume_Å3": {"HSE06": 6.7, "DD-r²SCAN": 6.6, "r²SCAN": 6.7}, "relaxation_volume_with_the_Fermi_level_at_the_conduction_band_Å3": {"HSE06": -1.3, "DD-r²SCAN": -1.6, "r²SCAN": -1.3}, "slopes_of_the_formation_energy": {"meV_per_%_of_biaxial_strain": {"(0 0 1)": {"HSE06": -170, "DD-r²SCAN": -174, "r²SCAN": -170}}, "meV_per_%_of_strain_under_uniaxial_stress": {"[1 0 0]": {"HSE06": -64, "DD-r²SCAN": -66, "r²SCAN": -64}}}}], "levels": [{"transition": "(+1/-1)", "above_the_valence_band_eV": {"HSE06": 5.51, "DD-r²SCAN": 6.75, "r²SCAN": 4.65}, "growth_of_its_distance_from_the_valence_band_meV_per_GPa": {"HSE06": 6, "DD-r²SCAN": 7, "r²SCAN": 6}, "growth_of_its_distance_from_the_conduction_band_meV_per_GPa": {"HSE06": 44, "DD-r²SCAN": 44, "r²SCAN": 43}}], "agreement_of_the_methods": "Each of the defect's volumes and slopes has 3 methods. Of the 10 that aren't close to zero, they agree on every sign, and their range is a median 4% of the largest size. They agree on the order of the charges' volumes.", "series_in_HSE06": {"hydrostatic_pressure": {"volume_change_%": [-1.5, 0.0, 1.5], "pressure_GPa": [3.52, 0.0, -3.31], "band_gap_eV": [9.822, 9.65, 9.482], "charge_+1": {"change_in_formation_energy_meV": [98, 0, -98], "the_same_at_the_conduction_band_meV": [270, 0, -266], "mean_distance_from_H_to_its_1_nearest_O_Å": [0.952, 0.953, 0.954]}, "charge_-1": {"change_in_formation_energy_meV": [143, 0, -141], "mean_distance_from_H_to_its_3_nearest_Be_Å": [1.421, 1.425, 1.429]}, "(+1/-1)_above_the_valence_band_eV": [5.53, 5.507, 5.486]}, "biaxial_strain_on_(0 0 1)": {"strain_%": [-2.0, -1.0, 0.0, 1.0, 2.0], "stress_GPa": [-12.24, -5.85, 0.0, 5.35, 10.21], "volume_change_per_unit_strain": 1.64, "band_gap_eV": [9.956, 9.838, 9.65, 9.426, 9.205], "rise_of_the_valence_top_beyond_its_mean_slope_meV": [127, 33, 0, -5, -15], "charge_+1": {"change_in_formation_energy_meV": [168, 54, 0, -25, -55], "the_same_at_the_conduction_band_meV": [475, 242, 0, -249, -500], "mean_distance_from_H_to_its_1_nearest_O_Å": [0.953, 0.953, 0.953, 0.953, 0.953]}, "charge_-1": {"change_in_formation_energy_meV": [199, 134, 0, -170, -342], "mean_distance_from_H_to_its_3_nearest_Be_Å": [1.414, 1.42, 1.425, 1.43, 1.433]}, "(+1/-1)_above_the_valence_band_eV": [5.522, 5.547, 5.507, 5.435, 5.364]}, "uniaxial_stress_along_[1 0 0]": {"strain_%": [-1.0, 0.0, 1.0], "stress_GPa": [-4.33, 0.0, 4.08], "volume_change_per_unit_strain": 0.62, "band_gap_eV": [9.714, 9.65, 9.565], "rise_of_the_valence_top_beyond_its_mean_slope_meV": [18, 0, -1], "charge_+1": {"change_in_formation_energy_meV": [25, 0, -9], "the_same_at_the_conduction_band_meV": [89, 0, -94], "mean_distance_from_H_to_its_1_nearest_O_Å": [0.953, 0.953, 0.953]}, "charge_-1": {"change_in_formation_energy_meV": [45, 0, -64], "mean_distance_from_H_to_its_3_nearest_Be_Å": [1.423, 1.425, 1.427]}, "(+1/-1)_above_the_valence_band_eV": [5.517, 5.507, 5.48]}}, "run_times": ["HSE06 relaxation and search for lower states of the perfect supercell, in the DFT code (224 atoms): 24 s on one H200.", "HSE06 relaxation and search for lower states, in the DFT code, 2 runs (225 atoms): 28 s each on one H200.", "HSE06 relaxations and searches for lower states under strain of the perfect supercell, in the DFT code, 3 runs (224 atoms): 33 to 66 s each on one H200.", "HSE06 relaxations and searches for lower states under strain, in the DFT code, 2 runs (225 atoms): 151 to 157 s each on one H200.", "DD-r²SCAN relaxation and search for lower states of the perfect supercell, in the DFT code (224 atoms): 37 s on one H200.", "DD-r²SCAN relaxation and search for lower states, in the DFT code, 2 runs (225 atoms): 36 to 40 s each on one H200.", "r²SCAN relaxation and search for lower states of the perfect supercell, in the DFT code (224 atoms): 176 s on 8 vCPUs (AMD EPYC).", "r²SCAN relaxation and search for lower states, in the DFT code, 2 runs (225 atoms): 120 to 124 s each on 8 vCPUs (AMD EPYC)."]}